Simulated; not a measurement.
{"material": "I4₁/amd In₂S₃(001) on P6₃mc GaN(11-20)", "family": "junctions of semiconductors and insulators", "design": {"substrate": "GaN", "film": "In2S3", "fit": 1}, "method": "One abrupt interface between two stoichiometric slabs in vacuum, at 0 K, with the film strained to the substrate. Indices are on the axes of each space group's standard setting. Each crystal was relaxed beforehand in r²SCAN+rVV10 in VASP. The learned potential PET-MAD ranked its faces and endings, and with D3 chose the arrangement, and but for magnetic metals and some other magnets set the film's thinning and inner displacements and each slab's far face, which DFT holds as they are. r²SCAN+rVV10 in our DFT code (PAW, 480 eV, dipole correction) relaxed up to 6 Å on each side of the interface, and the same atoms of each slab alone, for up to three pairs of endings. The values are those of the pair with the highest work of separation less the cost of its two cuts, which is the potential's less what the bare slabs gain in DFT. Band edges are those of the unstrained bulk crystals in HSE06, plus any spin–orbit shift from r²SCAN in VASP, lined up by the atoms' potentials in each slab's middle, and followed to the interface along any field there.", "check_against_measurements": {"summary": "The valence offsets were compared with published measurements on 103 pairs, whatever face was measured, and the conduction offsets on 40, many of them derived from measured gaps. They were 0.91 and 0.93 eV off (root mean square). Half of the valence offsets were within 0.38 eV, but 19 missed by over 1 eV, and the worst by 3.9 eV. Sorted afterwards, those with a face that is said to be made neutral by a partly filled plane, or with a warning of a field, did no better than predicting no change, and those with a gap of over 6 eV were about 1.2 eV off. The work and the dipole are unchecked. About a fifth of the library was added after this comparison: most of its magnets, ordered alloys and semimetals, every crystal of over 24 atoms, and those with Pr, Nd or a noble gas.", "properties": {"valence offset": {"bar": "missed, with a mean error in a change of 0.92 eV, against a bar of 0.35 and 1.76 for predicting no change", "least_change_taken_as_resolved": "0.95 eV"}, "conduction offset": {"bar": "missed, with a mean error in a change of 0.70 eV, against a bar of 0.35 and 1.42 for predicting no change", "least_change_taken_as_resolved": "0.95 eV"}}}, "known_limit": "Our DFT code often warns that a k-mesh, which is shifted off Γ, lacks the crystal's symmetry. For 107 bulk crystals with that warning, the HSE06 gaps were within 0.1 eV of VASP's. Its effect on the slabs is untested.", "warnings": ["Only those faces of In₂S₃ that have small cells were tried, so it may have one of lower energy.", "Nothing tests how far the two crystals would react in time, or whether this interface could be grown. Other faces, endings or oxygen contents can give very different values."], "substrate": {"formula": "GaN", "space_group": "P6_3mc", "lattice_lengths_A": [3.182, 3.182, 5.183], "face": "(11-20)", "cells_in_the_ending": 1, "outer_planes_before_relaxing": "Ga₂N₂, Ga₂N₂ at 1.6 Å", "on_the_relaxed_bare_face": "each element's outermost atom lies at a depth of 0.0 Å for N and 0.2 Å for Ga", "hse06_gap_eV": 3.2, "r2scan_rvv10_gap_without_spin_orbit_coupling_eV": 2.32, "spin_orbit_coupling_included": true, "bare_ionisation_energy_eV": 6.63, "bare_electron_affinity_eV": 3.43}, "film": {"formula": "In2S3", "space_group": "I4_1/amd", "lattice_lengths_A": [7.643, 7.643, 32.488], "face": "(001)", "cells_in_the_ending": 1, "outer_planes_before_relaxing": "In₂S₄, In at 1.3 Å, In₂S₄ at 2.8 Å", "on_the_relaxed_bare_face": "each element's outermost atom lies at a depth of 0.0 Å for S and 0.6 Å for In", "note": "The lattice lengths are the unstrained crystal's, and the bare levels the strained film's.", "hse06_gap_eV": 1.93, "r2scan_rvv10_gap_without_spin_orbit_coupling_eV": 1.45, "spin_orbit_coupling_included": true, "bare_ionisation_energy_eV": 6.74, "bare_electron_affinity_eV": 4.81}, "fit": "1 cell of In₂S₃(001) on 2 of GaN(11-20), with [100] along [1-101], in 57.1 Å² and 156 atoms; the film is strained by +2.0% and −4.1% in the plane and +1.5% along its normal", "values": {"valence_offset_eV": -0.68, "conduction_offset_eV": -1.95, "work_of_separation_J_per_m2": 1.45, "shortest_distance_across_A": 2.18, "interface_dipole_eV": -0.56, "alignment": "staggered (type II), with the lower conduction edge in In₂S₃ and the higher valence edge in GaN"}, "standard_errors": {}, "definitions": {"valence_offset_eV": "The film's valence edge less the substrate's.", "conduction_offset_eV": "The film's conduction edge less the substrate's.", "work_of_separation_J_per_m2": "The energy to part the interface into two relaxed slabs, with the film still strained.", "shortest_distance_across_A": "The shortest distance between an atom of the substrate and one of the film.", "interface_dipole_eV": "How far joining raises the film's levels against the substrate's, from where a common vacuum level puts them."}, "search": ["the learned potential PET-MAD, with D3's dispersion, relaxed 32 placings, and has a work of separation of 1.43 J/m² for this one", "GaN ends, before relaxing and in one cell of its face, in Ga₂N₂, Ga₂N₂ at 1.6 Å", "In₂S₃ ends, before relaxing and in one cell of its face, in In₂S₄, In at 1.3 Å, In₂S₄ at 2.8 Å"], "other_endings": [], "bonding": "shortest distance across 2.18 Å (In–N, the film's atom first); contacts within 1.17 times their covalent radii and 0.7 Å of both atoms' shortest: In–N 3.5 per nm² at 2.18 Å, S–Ga 7.0 per nm² at 2.38–2.52 Å", "structure": {"cell_A": [[5.183, 5.512, 0.0], [-5.183, 5.512, 0.0], [0.0, 0.0, 56.0]], "symbols": "Ga Ga N N Ga Ga N N Ga Ga N N Ga Ga N N Ga Ga N N Ga Ga N N Ga Ga N N Ga Ga N N Ga Ga N N Ga Ga N N Ga Ga N N Ga Ga N N Ga Ga N N Ga Ga N N Ga Ga N N Ga Ga N N Ga Ga N N Ga Ga N N Ga Ga N N Ga Ga N N Ga Ga N N Ga Ga N N Ga Ga N N Ga Ga N N S S In In S S In S S In In S S In S S In In S S S S In In S S In S S In In S S In S S In In S S S S In In S S In S S In In S S In S S In In S S", "substrate_atoms": 96, "positions_from_the_learned_potential_A": [[-0.13, 6.24, 7.27], [2.46, 4.78, 7.27], [-1.93, 6.45, 7.04], [0.66, 4.57, 7.04], [-0.0, 9.17, 8.59], [-2.59, 7.37, 8.59], [3.23, 3.68, 8.63], [0.64, 1.84, 8.63], [-0.01, 6.42, 10.25], [2.59, 4.6, 10.25], [-1.96, 6.44, 10.22], [0.63, 4.58, 10.22], [-0.0, 9.19, 11.81], [-2.59, 7.35, 11.81], [3.23, 3.67, 11.81], [0.64, 1.84, 11.81], [-0.0, 6.43, 13.41], [2.59, 4.59, 13.41], [-1.95, 6.43, 13.41], [0.64, 4.59, 13.41], [-0.0, 9.19, 15.0], [-2.59, 7.35, 15.0], [3.23, 3.67, 15.0], [0.64, 1.84, 15.0], [-0.0, 6.43, 16.59], [2.59, 4.59, 16.59], [-1.95, 6.43, 16.59], [0.64, 4.59, 16.59], [-0.0, 9.19, 18.18], [-2.59, 7.35, 18.18], [3.23, 3.67, 18.18], [0.64, 1.84, 18.18], [-0.0, 6.43, 19.77], [2.59, 4.6, 19.76], [-1.95, 6.43, 19.77], [0.64, 4.6, 19.76], [-0.0, 9.18, 21.34], [-2.59, 7.36, 21.36], [3.23, 3.68, 21.33], [0.64, 1.83, 21.33], [-0.01, 6.41, 22.96], [2.6, 4.59, 22.95], [-1.95, 6.44, 22.98], [0.64, 4.6, 22.95], [-0.11, 9.14, 24.41], [-2.7, 7.49, 24.47], [3.23, 3.69, 24.47], [0.64, 1.79, 24.48], [-0.13, 0.73, 7.27], [-2.72, 4.78, 7.27], [3.25, 6.45, 7.04], [0.66, 10.09, 7.04], [-0.0, 3.65, 8.59], [2.59, 7.37, 8.59], [-1.95, 3.68, 8.63], [0.64, 7.35, 8.63], [-0.01, 0.91, 10.25], [-2.6, 4.6, 10.25], [3.22, 6.44, 10.22], [0.63, 10.09, 10.22], [-0.0, 3.67, 11.81], [2.59, 7.35, 11.81], [-1.95, 3.67, 11.81], [0.64, 7.35, 11.81], [-0.0, 0.92, 13.41], [-2.59, 4.59, 13.41], [3.23, 6.43, 13.41], [0.64, 10.11, 13.41], [-0.0, 3.67, 15.0], [2.59, 7.35, 15.0], [-1.95, 3.67, 15.0], [0.64, 7.35, 15.0], [-0.0, 0.92, 16.59], [-2.59, 4.59, 16.59], [3.23, 6.43, 16.59], [0.64, 10.11, 16.59], [-0.0, 3.67, 18.18], [2.59, 7.35, 18.18], [-1.95, 3.67, 18.18], [0.64, 7.35, 18.18], [0.0, 0.92, 19.76], [-2.59, 4.6, 19.77], [3.23, 6.43, 19.76], [0.64, 10.1, 19.76], [0.0, 3.67, 21.35], [2.59, 7.36, 21.33], [-1.95, 3.68, 21.36], [0.64, 7.34, 21.36], [0.02, 0.91, 22.95], [-2.59, 4.63, 22.96], [3.25, 6.42, 22.9], [0.66, 10.1, 22.93], [0.02, 3.53, 24.42], [2.61, 7.41, 24.38], [-1.91, 3.7, 24.5], [0.69, 7.35, 24.49], [-2.05, 6.72, 48.95], [0.35, 4.31, 48.96], [0.43, 6.91, 48.37], [-2.13, 4.11, 48.36], [2.98, 7.01, 48.47], [0.51, 9.53, 48.47], [1.74, 2.76, 47.59], [0.45, 7.02, 45.83], [-2.15, 4.02, 45.83], [3.09, 6.82, 45.92], [0.4, 9.72, 45.91], [0.51, 1.34, 45.89], [2.98, 4.18, 45.89], [-0.85, 5.52, 44.41], [3.04, 6.83, 43.34], [0.45, 9.72, 43.34], [0.37, 1.25, 43.19], [3.11, 4.27, 43.19], [-2.21, 7.04, 43.01], [0.51, 3.99, 43.01], [0.52, 1.53, 40.55], [2.97, 4.0, 40.55], [-2.07, 6.76, 40.37], [0.37, 4.27, 40.38], [0.45, 6.83, 40.22], [-2.15, 4.2, 40.22], [4.33, 5.52, 39.16], [-2.17, 6.82, 37.71], [0.47, 4.21, 37.71], [0.45, 6.89, 37.66], [-2.15, 4.14, 37.66], [3.06, 6.97, 37.61], [0.42, 9.58, 37.61], [1.74, 2.76, 36.16], [0.44, 6.96, 35.1], [-2.15, 4.07, 35.1], [2.96, 7.03, 34.94], [0.52, 9.52, 34.94], [0.38, 1.24, 34.77], [3.1, 4.28, 34.77], [3.1, 6.75, 32.3], [0.38, 9.8, 32.3], [0.52, 1.51, 32.13], [2.96, 4.01, 32.13], [-2.14, 6.96, 31.98], [0.44, 4.07, 31.98], [1.73, 8.26, 30.89], [0.44, 1.48, 29.45], [3.04, 4.04, 29.45], [-2.14, 6.89, 29.46], [0.43, 4.14, 29.45], [0.44, 6.8, 29.31], [-2.16, 4.23, 29.32], [4.35, 5.5, 27.93], [-2.12, 6.79, 26.78], [0.49, 4.25, 26.75], [0.4, 6.77, 26.58], [-2.11, 4.25, 26.61], [2.98, 7.04, 26.68], [0.55, 9.52, 26.65]], "relaxed_positions_A": [[-0.13, 6.24, 7.27], [2.46, 4.78, 7.27], [-1.93, 6.45, 7.04], [0.66, 4.57, 7.04], [-0.0, 9.17, 8.59], [-2.59, 7.37, 8.59], [3.23, 3.68, 8.63], [0.64, 1.84, 8.63], [-0.01, 6.42, 10.25], [2.59, 4.6, 10.25], [-1.96, 6.44, 10.22], [0.63, 4.58, 10.22], [-0.0, 9.19, 11.81], [-2.59, 7.35, 11.81], [3.23, 3.67, 11.81], [0.64, 1.84, 11.81], [-0.0, 6.43, 13.41], [2.59, 4.59, 13.41], [-1.95, 6.43, 13.41], [0.64, 4.59, 13.41], [-0.0, 9.19, 15.0], [-2.59, 7.35, 15.0], [3.23, 3.67, 15.0], [0.64, 1.84, 15.0], [-0.0, 6.43, 16.59], [2.59, 4.59, 16.59], [-1.95, 6.43, 16.59], [0.64, 4.59, 16.59], [-0.0, 9.19, 18.18], [-2.59, 7.35, 18.18], [3.23, 3.67, 18.18], [0.64, 1.84, 18.18], [-0.0, 6.43, 19.77], [2.59, 4.59, 19.76], [-1.95, 6.43, 19.77], [0.64, 4.6, 19.77], [-0.01, 9.18, 21.34], [-2.59, 7.36, 21.36], [3.23, 3.68, 21.33], [0.64, 1.83, 21.34], [-0.01, 6.41, 22.96], [2.6, 4.59, 22.96], [-1.95, 6.44, 22.98], [0.64, 4.6, 22.95], [-0.11, 9.13, 24.41], [-2.7, 7.5, 24.46], [3.23, 3.69, 24.48], [0.63, 1.79, 24.49], [-0.13, 0.73, 7.27], [-2.72, 4.78, 7.27], [3.25, 6.45, 7.04], [0.66, 10.09, 7.04], [-0.0, 3.65, 8.59], [2.59, 7.37, 8.59], [-1.95, 3.68, 8.63], [0.64, 7.35, 8.63], [-0.01, 0.91, 10.25], [-2.6, 4.6, 10.25], [3.22, 6.44, 10.22], [0.63, 10.09, 10.22], [-0.0, 3.67, 11.81], [2.59, 7.35, 11.81], [-1.95, 3.67, 11.81], [0.64, 7.35, 11.81], [-0.0, 0.92, 13.41], [-2.59, 4.59, 13.41], [3.23, 6.43, 13.41], [0.64, 10.11, 13.41], [-0.0, 3.67, 15.0], [2.59, 7.35, 15.0], [-1.95, 3.67, 15.0], [0.64, 7.35, 15.0], [-0.0, 0.92, 16.59], [-2.59, 4.59, 16.59], [3.23, 6.43, 16.59], [0.64, 10.11, 16.59], [-0.0, 3.67, 18.18], [2.59, 7.35, 18.18], [-1.95, 3.67, 18.18], [0.64, 7.35, 18.18], [0.0, 0.92, 19.76], [-2.59, 4.6, 19.77], [3.23, 6.43, 19.76], [0.64, 10.1, 19.76], [0.0, 3.66, 21.35], [2.59, 7.36, 21.33], [-1.95, 3.68, 21.36], [0.64, 7.34, 21.36], [0.02, 0.9, 22.95], [-2.59, 4.63, 22.96], [3.25, 6.42, 22.91], [0.66, 10.09, 22.94], [0.01, 3.53, 24.42], [2.61, 7.41, 24.39], [-1.91, 3.7, 24.51], [0.69, 7.35, 24.5], [-2.05, 6.72, 48.99], [0.34, 4.31, 48.99], [0.42, 6.92, 48.4], [-2.13, 4.11, 48.4], [2.97, 7.01, 48.5], [0.5, 9.53, 48.5], [1.74, 2.76, 47.62], [0.45, 7.02, 45.87], [-2.15, 4.02, 45.87], [3.08, 6.82, 45.95], [0.4, 9.72, 45.95], [0.5, 1.34, 45.93], [2.98, 4.18, 45.93], [-0.85, 5.52, 44.44], [3.03, 6.83, 43.38], [0.45, 9.72, 43.38], [0.37, 1.25, 43.22], [3.11, 4.27, 43.22], [-2.22, 7.04, 43.05], [0.51, 3.99, 43.05], [0.52, 1.53, 40.58], [2.97, 4.0, 40.58], [-2.08, 6.76, 40.41], [0.37, 4.27, 40.41], [0.45, 6.83, 40.26], [-2.15, 4.21, 40.26], [4.33, 5.52, 39.19], [-2.18, 6.82, 37.74], [0.47, 4.21, 37.75], [0.44, 6.89, 37.7], [-2.15, 4.14, 37.69], [3.06, 6.97, 37.65], [0.41, 9.58, 37.65], [1.74, 2.76, 36.2], [0.44, 6.96, 35.13], [-2.15, 4.07, 35.13], [2.96, 7.03, 34.98], [0.51, 9.52, 34.98], [0.37, 1.24, 34.81], [3.1, 4.29, 34.81], [3.1, 6.75, 32.34], [0.37, 9.8, 32.34], [0.52, 1.51, 32.17], [2.96, 4.01, 32.17], [-2.15, 6.96, 32.02], [0.44, 4.07, 32.01], [1.73, 8.27, 30.91], [0.44, 1.48, 29.49], [3.04, 4.04, 29.49], [-2.14, 6.89, 29.48], [0.44, 4.15, 29.47], [0.44, 6.8, 29.34], [-2.16, 4.23, 29.35], [4.35, 5.51, 27.96], [-2.13, 6.79, 26.81], [0.47, 4.24, 26.79], [0.4, 6.77, 26.58], [-2.12, 4.25, 26.6], [2.97, 7.04, 26.71], [0.54, 9.52, 26.67]], "largest_force_eV_per_A": 0.046}, "run_times": ["structure search with the learned potential PET-MAD and D3 (156 atoms): 362 s on 16 vCPUs (AMD EPYC).", "r²SCAN+rVV10 potentials and edges of a bulk crystal in our DFT code, 2 runs (4 to 40 atoms): 6 to 16 s each on 16 vCPUs (AMD EPYC, Intel Xeon).", "HSE06 band edges of a bulk crystal in our DFT code (4 atoms): 9 s on 16 vCPUs (Intel Xeon).", "HSE06 band edges of a bulk crystal in our DFT code (40 atoms): 16 s on 60 vCPUs (AMD EPYC).", "r²SCAN+rVV10 relaxation of a slab in our DFT code, 3 runs (60 to 156 atoms): 43 to 373 s each on 16 vCPUs (Intel Xeon).", "r²SCAN+rVV10 single point of a slab in our DFT code, 3 runs (60 to 156 atoms): 54 to 473 s each on 16 vCPUs (Intel Xeon)."]}